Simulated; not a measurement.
{"series": "The (10-10) films of Pd2Al3 (D513) with both faces ending in Al", "what_changes": "the thickness", "about": "These values are gathered from the members' own records, and the series may have further members that aren't given here. A pair of members is compared in the methods that have both. The methods disagree on it if two put it in opposite orders, each by more than any stated margin, and it's otherwise too close to tell if one is within that margin. Signs are counted likewise. A percentage is null where the mean size is within the margin. Agreement between methods doesn't show that they're right.", "quantities": [{"quantity": "the ballistic conductance per area along [1-210], in 1/(fΩ m²)", "methods_and_checks": ["Plane-wave DFT in VASP, for perfect, free-standing cuts through the crystal, relaxed in r²SCAN in their shortest repeat, and scaled to each other method's lattice. PBEsol+SOC has spin–orbit coupling. Sizes are nominal. The ballistic conductance counts the open channels at 300 K, and isn't a resistivity. It hasn't been checked against measurements."], "members": [{"member": "0.44 nm, of Al4Pd2", "note": "In r²SCAN, PBEsol and PBEsol+SOC the conductance changes by over half within 0.1 eV of the chemical potential, so a small error in the levels would move it much.", "r²SCAN": 0.478, "PBEsol": 0.492, "RPBE": 0.569, "PBEsol+SOC": 0.49}, {"member": "0.80 nm, of Al7Pd4", "r²SCAN": 0.416, "PBEsol": 0.441, "RPBE": 0.456, "PBEsol+SOC": 0.437}, {"member": "1.17 nm, of Al10Pd6", "r²SCAN": 0.44, "PBEsol": 0.465, "RPBE": 0.463, "PBEsol+SOC": 0.461}, {"member": "1.90 nm, of Al16Pd10", "r²SCAN": 0.462, "PBEsol": 0.47, "RPBE": 0.451, "PBEsol+SOC": 0.467}, {"member": "3.00 nm, of Al25Pd16", "r²SCAN": 0.471, "PBEsol": 0.48, "RPBE": 0.467, "PBEsol+SOC": 0.479}], "agreement": {"margin": 0.02, "all methods": {"on_each_member's_sign": {"agree": 5, "disagree": 0}, "on_each_pair's_order": {"agree": 2, "disagree": 0, "too_close_to_tell": 8}}, "PBEsol against r²SCAN": {"on_each_member's_sign": {"agree": 5, "disagree": 0}, "on_each_pair's_order": {"agree": 5, "disagree": 0, "too_close_to_tell": 5}, "mean_difference": 0.0162, "mean_absolute_difference_as_percent_of_the_mean_size": 3.6, "mean_absolute_difference_in_changes_between_members_as_percent_of_their_mean_size": 32.3}, "RPBE against r²SCAN": {"on_each_member's_sign": {"agree": 5, "disagree": 0}, "on_each_pair's_order": {"agree": 2, "disagree": 0, "too_close_to_tell": 8}, "mean_difference": 0.0278, "mean_absolute_difference_as_percent_of_the_mean_size": 7.5, "mean_absolute_difference_in_changes_between_members_as_percent_of_their_mean_size": 160.0}, "PBEsol+SOC against r²SCAN": {"on_each_member's_sign": {"agree": 5, "disagree": 0}, "on_each_pair's_order": {"agree": 5, "disagree": 0, "too_close_to_tell": 5}, "mean_difference": 0.0134, "mean_absolute_difference_as_percent_of_the_mean_size": 3.0, "mean_absolute_difference_in_changes_between_members_as_percent_of_their_mean_size": 29.0}}}, {"quantity": "the ballistic conductance per area along [0001], in 1/(fΩ m²)", "methods_and_checks": ["Plane-wave DFT in VASP, for perfect, free-standing cuts through the crystal, relaxed in r²SCAN in their shortest repeat, and scaled to each other method's lattice. PBEsol+SOC has spin–orbit coupling. Sizes are nominal. The ballistic conductance counts the open channels at 300 K, and isn't a resistivity. It hasn't been checked against measurements."], "members": [{"member": "0.44 nm, of Al4Pd2", "note": "In r²SCAN, PBEsol and PBEsol+SOC the conductance changes by over half within 0.1 eV of the chemical potential, so a small error in the levels would move it much.", "r²SCAN": 0.193, "PBEsol": 0.217, "RPBE": 0.231, "PBEsol+SOC": 0.214}, {"member": "0.80 nm, of Al7Pd4", "r²SCAN": 0.297, "PBEsol": 0.306, "RPBE": 0.317, "PBEsol+SOC": 0.305}, {"member": "1.17 nm, of Al10Pd6", "r²SCAN": 0.33, "PBEsol": 0.346, "RPBE": 0.351, "PBEsol+SOC": 0.343}, {"member": "1.90 nm, of Al16Pd10", "r²SCAN": 0.334, "PBEsol": 0.35, "RPBE": 0.347, "PBEsol+SOC": 0.345}, {"member": "3.00 nm, of Al25Pd16", "r²SCAN": 0.329, "PBEsol": 0.346, "RPBE": 0.338, "PBEsol+SOC": 0.34}], "agreement": {"margin": 0.01, "all methods": {"on_each_member's_sign": {"agree": 5, "disagree": 0}, "on_each_pair's_order": {"agree": 7, "disagree": 0, "too_close_to_tell": 3}}, "PBEsol against r²SCAN": {"on_each_member's_sign": {"agree": 5, "disagree": 0}, "on_each_pair's_order": {"agree": 7, "disagree": 0, "too_close_to_tell": 3}, "mean_difference": 0.0164, "mean_absolute_difference_as_percent_of_the_mean_size": 5.5, "mean_absolute_difference_in_changes_between_members_as_percent_of_their_mean_size": 9.8}, "RPBE against r²SCAN": {"on_each_member's_sign": {"agree": 5, "disagree": 0}, "on_each_pair's_order": {"agree": 7, "disagree": 0, "too_close_to_tell": 3}, "mean_difference": 0.0202, "mean_absolute_difference_as_percent_of_the_mean_size": 6.8, "mean_absolute_difference_in_changes_between_members_as_percent_of_their_mean_size": 21.0}, "PBEsol+SOC against r²SCAN": {"on_each_member's_sign": {"agree": 5, "disagree": 0}, "on_each_pair's_order": {"agree": 7, "disagree": 0, "too_close_to_tell": 3}, "mean_difference": 0.0128, "mean_absolute_difference_as_percent_of_the_mean_size": 4.3, "mean_absolute_difference_in_changes_between_members_as_percent_of_their_mean_size": 8.9}}}, {"quantity": "the excess energy over the bulk and any surplus element, for the nominal surface, as a mean of both faces, in J/m²", "methods_and_checks": ["Plane-wave DFT in VASP, for perfect, free-standing cuts through the crystal, relaxed in r²SCAN in their shortest repeat, and scaled to each other method's lattice. PBEsol+SOC has spin–orbit coupling. Sizes are nominal. The ballistic conductance counts the open channels at 300 K, and isn't a resistivity. It hasn't been checked against measurements."], "members": [{"member": "0.44 nm, of Al4Pd2", "note": "In r²SCAN, PBEsol and PBEsol+SOC the conductance changes by over half within 0.1 eV of the chemical potential, so a small error in the levels would move it much.", "r²SCAN": 1.42, "PBEsol": 1.46, "RPBE": 1.17}, {"member": "0.80 nm, of Al7Pd4", "r²SCAN": 1.46, "PBEsol": 1.49, "RPBE": 1.22}, {"member": "1.17 nm, of Al10Pd6", "r²SCAN": 1.45, "PBEsol": 1.49, "RPBE": 1.21}, {"member": "1.90 nm, of Al16Pd10", "r²SCAN": 1.45, "PBEsol": 1.49, "RPBE": 1.21}, {"member": "3.00 nm, of Al25Pd16", "r²SCAN": 1.45, "PBEsol": 1.49, "RPBE": 1.21}], "agreement": {"margin": 0.03, "all methods": {"on_each_member's_sign": {"agree": 5, "disagree": 0}, "on_each_pair's_order": {"agree": 0, "disagree": 0, "too_close_to_tell": 10}}, "PBEsol against r²SCAN": {"on_each_member's_sign": {"agree": 5, "disagree": 0}, "on_each_pair's_order": {"agree": 0, "disagree": 0, "too_close_to_tell": 10}, "mean_difference": 0.038, "mean_absolute_difference_as_percent_of_the_mean_size": 2.6, "mean_absolute_difference_in_changes_between_members_as_percent_of_their_mean_size": null}, "RPBE against r²SCAN": {"on_each_member's_sign": {"agree": 5, "disagree": 0}, "on_each_pair's_order": {"agree": 1, "disagree": 0, "too_close_to_tell": 9}, "mean_difference": -0.242, "mean_absolute_difference_as_percent_of_the_mean_size": 16.7, "mean_absolute_difference_in_changes_between_members_as_percent_of_their_mean_size": null}}}]}